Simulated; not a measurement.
{"series": "Pairs of Be on a site of Al with a defect on a site of N in wurtzite AlN, at the charge 0", "what_changes": "the partner", "about": "These values are gathered from the members' own records, and the series may have further members that aren't given here. A pair of members is compared in the methods that have both. The methods disagree on it if two put it in opposite orders, each by more than any stated margin, and it's otherwise too close to tell if one is within that margin. Signs are counted likewise. A percentage is null where the mean size is within the margin. Agreement between methods doesn't show that they're right.", "quantities": [{"quantity": "the relaxation volume, in Å³", "methods_and_checks": ["Plane-wave PAW DFT, from supercells' stresses, with each method on its own lattice. Against measurements, and as a share of their mean size, HSE06 missed the volumes of 12 dopants in Si, Ge, GaAs and diamond by 20% on average, the pressure shifts of 16 levels in Si, Ge, GaAs and InP by 19%, and the traceless dipoles of 6 defects in Si and diamond by 26%, with every clear sign right. Most of those levels' shifts are largely the band's own. No other host was checked, and so no oxide or nitride."], "members": [{"member": "C on a site of N", "HSE06": 1.0, "DD-r²SCAN": 1.1, "r²SCAN": 0.9}, {"member": "O on a site of N", "HSE06": -4.1, "DD-r²SCAN": -4.0, "r²SCAN": -4.1}, {"member": "S on a site of N", "HSE06": 6.7, "DD-r²SCAN": 6.9, "r²SCAN": 6.9}, {"member": "a vacancy of N", "HSE06": -4.9, "DD-r²SCAN": -4.7, "r²SCAN": -4.8}], "agreement": {"margin": 0.7, "all methods": {"on_each_member's_sign": {"agree": 4, "disagree": 0}, "on_each_pair's_order": {"agree": 5, "disagree": 0, "too_close_to_tell": 1}}, "DD-r²SCAN against HSE06": {"on_each_member's_sign": {"agree": 4, "disagree": 0}, "on_each_pair's_order": {"agree": 5, "disagree": 0, "too_close_to_tell": 1}, "mean_difference": 0.15, "mean_absolute_difference_as_percent_of_the_mean_size": 3.6, "mean_absolute_difference_in_changes_between_members_as_percent_of_their_mean_size": 1.0}, "r²SCAN against HSE06": {"on_each_member's_sign": {"agree": 4, "disagree": 0}, "on_each_pair's_order": {"agree": 5, "disagree": 0, "too_close_to_tell": 1}, "mean_difference": 0.05, "mean_absolute_difference_as_percent_of_the_mean_size": 2.4, "mean_absolute_difference_in_changes_between_members_as_percent_of_their_mean_size": 2.5}}}]}